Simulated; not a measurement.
{"series": "Adsorption of NMe3 on α-Al₂O₃(0001)", "what_changes": "how the surface is ended", "about": "These values are gathered from the members' own records, and the series may have further members that aren't given here. A pair of members is compared in the methods that have both. The methods disagree on it if two put it in opposite orders, each by more than any stated margin, and it's otherwise too close to tell if one is within that margin. Signs are counted likewise. A percentage is null where the mean size is within the margin. Agreement between methods doesn't show that they're right.", "quantities": [{"quantity": "adsorption energy, in eV", "methods_and_checks": ["Plane-wave PAW DFT, with one adsorbate in a periodic slab's cell. A learned potential proposed the poses, r²SCAN+rVV10 relaxed the best, and the other functionals took its lowest structure, which they relaxed again on metals and left as it was elsewhere, so another form may be lower in them. Each value is for the lowest structure found in which the adsorbate stays whole, counted from the clean slab and the free adsorbate, and is negative for binding. A member that reacted in every start, or in effect in its lowest structure, is missing. Reactions weren't searched for and no barrier was calculated, so a member with no remark on a lower product may be only metastable too. Members can also differ in their cell, as each one's coverage shows, and unlike surfaces in their slab's thickness and in how fully they're ended."], "members": [{"member": "bare α-Al₂O₃(0001)", "note": "0.7 per nm²; N bonded to the surface's Al at 1.97 Å", "r²SCAN+rVV10": -2.29, "rev-vdW-DF2": -2.1, "RPBE-D3": -2.08, "HSE06-D3": -2.36, "ωB97M-V": -2.34}, {"member": "fluorinated α-Al₂O₃(0001), with 15.3 bridging F per nm²", "note": "0.7 per nm²; no bond to the surface; its class is unchecked against measurements", "r²SCAN+rVV10": -0.45, "rev-vdW-DF2": -0.37, "RPBE-D3": -0.37, "HSE06-D3": -0.45, "ωB97M-V": -0.49}, {"member": "hydroxylated α-Al₂O₃(0001), with 15.3 bridging OH per nm²", "note": "0.7 per nm²; hydrogen-bonded; its class is unchecked against measurements", "r²SCAN+rVV10": -0.65, "rev-vdW-DF2": -0.61, "RPBE-D3": -0.66, "HSE06-D3": -0.67, "ωB97M-V": -0.66}], "agreement": {"margin": 0.05, "all methods": {"on_each_member's_sign": {"agree": 3, "disagree": 0}, "on_each_pair's_order": {"agree": 3, "disagree": 0}}, "rev-vdW-DF2 against r²SCAN+rVV10": {"on_each_member's_sign": {"agree": 3, "disagree": 0}, "on_each_pair's_order": {"agree": 3, "disagree": 0}, "mean_difference": 0.103, "mean_absolute_difference_as_percent_of_the_mean_size": 9.1, "mean_absolute_difference_in_changes_between_members_as_percent_of_their_mean_size": 8.2}, "RPBE-D3 against r²SCAN+rVV10": {"on_each_member's_sign": {"agree": 3, "disagree": 0}, "on_each_pair's_order": {"agree": 3, "disagree": 0}, "mean_difference": 0.0933, "mean_absolute_difference_as_percent_of_the_mean_size": 8.8, "mean_absolute_difference_in_changes_between_members_as_percent_of_their_mean_size": 12.0}, "HSE06-D3 against r²SCAN+rVV10": {"on_each_member's_sign": {"agree": 3, "disagree": 0}, "on_each_pair's_order": {"agree": 3, "disagree": 0}, "mean_difference": -0.03, "mean_absolute_difference_as_percent_of_the_mean_size": 2.7, "mean_absolute_difference_in_changes_between_members_as_percent_of_their_mean_size": 3.8}, "ωB97M-V against r²SCAN+rVV10": {"on_each_member's_sign": {"agree": 3, "disagree": 0}, "on_each_pair's_order": {"agree": 3, "disagree": 0}, "mean_difference": -0.0333, "mean_absolute_difference_as_percent_of_the_mean_size": 2.9, "mean_absolute_difference_in_changes_between_members_as_percent_of_their_mean_size": 2.2}}}]}